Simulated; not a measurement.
{"material": "Pm-3m LaAlO₃(110) on F-43m LiAlGe(110)", "family": "junctions of semiconductors and insulators", "design": {"substrate": "LiAlGe", "film": "LaAlO3 Pm-3m", "fit": 1}, "method": "One abrupt interface between two stoichiometric slabs in vacuum, at 0 K, with the film strained to the substrate. Indices are on the axes of each space group's standard setting. Each crystal was relaxed beforehand in r²SCAN+rVV10 in VASP. The learned potential PET-MAD ranked its faces and endings, and with D3 chose the arrangement, and but for magnetic metals and some other magnets set the film's thinning and inner displacements and each slab's far face, which DFT holds as they are. r²SCAN+rVV10 in our DFT code (PAW, 480 eV, dipole correction) relaxed up to 6 Å on each side of the interface, and the same atoms of each slab alone, for up to three pairs of endings. The values are those of the pair with the highest work of separation less the cost of its two cuts, which is the potential's less what the bare slabs gain in DFT. Band edges are those of the unstrained bulk crystals in HSE06, plus any spin–orbit shift from r²SCAN in VASP, lined up by the atoms' potentials in each slab's middle, and followed to the interface along any field there.", "check_against_measurements": {"summary": "The valence offsets were compared with published measurements on 103 pairs, whatever face was measured, and the conduction offsets on 40, many of them derived from measured gaps. They were 0.91 and 0.93 eV off (root mean square). Half of the valence offsets were within 0.38 eV, but 19 missed by over 1 eV, and the worst by 3.9 eV. Sorted afterwards, those with a face that is said to be made neutral by a partly filled plane, or with a warning of a field, did no better than predicting no change, and those with a gap of over 6 eV were about 1.2 eV off. The work and the dipole are unchecked. About a fifth of the library was added after this comparison: most of its magnets, ordered alloys and semimetals, every crystal of over 24 atoms, and those with Pr, Nd or a noble gas.", "properties": {"valence offset": {"bar": "missed, with a mean error in a change of 0.92 eV, against a bar of 0.35 and 1.76 for predicting no change", "least_change_taken_as_resolved": "0.95 eV"}, "conduction offset": {"bar": "missed, with a mean error in a change of 0.70 eV, against a bar of 0.35 and 1.42 for predicting no change", "least_change_taken_as_resolved": "0.95 eV"}}}, "known_limit": "Our DFT code often warns that a k-mesh, which is shifted off Γ, lacks the crystal's symmetry. For 107 bulk crystals with that warning, the HSE06 gaps were within 0.1 eV of VASP's. Its effect on the slabs is untested.", "warnings": ["Nothing tests how far the two crystals would react in time, or whether this interface could be grown. Other faces, endings or oxygen contents can give very different values."], "caution": "Some of these results are doubtful; see the notes after them.", "substrate": {"formula": "LiAlGe", "space_group": "F-43m", "lattice_lengths_A": [5.951, 5.951, 5.951], "face": "(110)", "cells_in_the_ending": 1, "outer_planes_before_relaxing": "LiAlGe, LiAlGe at 2.1 Å", "on_the_relaxed_bare_face": "each element's outermost atom lies at a depth of 0.0 Å for Li, 0.2 Å for Ge and 0.8 Å for Al", "hse06_gap_eV": 0.32, "r2scan_rvv10_gap_without_spin_orbit_coupling_eV": 0.25, "spin_orbit_coupling_included": true, "bare_ionisation_energy_eV": 3.89, "bare_electron_affinity_eV": 3.57}, "film": {"formula": "LaAlO3", "space_group": "Pm-3m", "lattice_lengths_A": [3.775, 3.775, 3.775], "face": "(110)", "cells_in_the_ending": 1, "outer_planes_before_relaxing": "O, LaAlO at 1.3 Å, O₂ at 2.7 Å (the cut goes through a plane of O₂, and leaves it partly filled, with O)", "on_the_relaxed_bare_face": "each element's outermost atom lies at a depth of 0.0 Å for O, 1.0 Å for La and 1.1 Å for Al", "note": "The lattice lengths are the unstrained crystal's, and the bare levels the strained film's.", "hse06_gap_eV": 4.87, "r2scan_rvv10_gap_without_spin_orbit_coupling_eV": 4.0, "spin_orbit_coupling_included": true, "bare_ionisation_energy_eV": 7.7, "bare_electron_affinity_eV": 2.83}, "fit": "4 cells of LaAlO₃(110) on 3 of LiAlGe(110), with [001] along [1-1-2], in 75.1 Å² and 239 atoms; the film is strained by −3.5% and −3.5% in the plane and +1.9% along its normal", "values": {"valence_offset_eV": -4.07, "conduction_offset_eV": 0.48, "work_of_separation_J_per_m2": 1.42, "shortest_distance_across_A": 1.8, "interface_dipole_eV": -0.26, "alignment": "straddling (type I), with the lower conduction edge in LiAlGe and the higher valence edge in LiAlGe"}, "standard_errors": {}, "definitions": {"valence_offset_eV": "The film's valence edge less the substrate's.", "conduction_offset_eV": "The film's conduction edge less the substrate's.", "work_of_separation_J_per_m2": "The energy to part the interface into two relaxed slabs, with the film still strained.", "shortest_distance_across_A": "The shortest distance between an atom of the substrate and one of the film.", "interface_dipole_eV": "How far joining raises the film's levels against the substrate's, from where a common vacuum level puts them."}, "search": ["the learned potential PET-MAD, with D3's dispersion, relaxed 32 placings, and has a work of separation of 1.58 J/m² for this one", "LiAlGe ends, before relaxing and in one cell of its face, in LiAlGe, LiAlGe at 2.1 Å", "LaAlO₃ ends, before relaxing and in one cell of its face, in O, LaAlO at 1.3 Å, O₂ at 2.7 Å (the cut goes through a plane of O₂, and leaves it partly filled, with O)"], "other_endings": [], "bonding": "shortest distance across 1.80 Å (O–Al, the film's atom first); contacts within 1.17 times their covalent radii and 0.7 Å of both atoms' shortest: O–Al 2.7 per nm² at 1.80–1.83 Å, O–Li 6.7 per nm² at 1.80–2.15 Å, Al–Li 1.3 per nm² at 2.54 Å, Al–Ge 1.3 per nm² at 2.75 Å, La–Ge 4.0 per nm² at 3.11–3.61 Å", "structure": {"cell_A": [[4.208, 5.951, 0.0], [-8.416, 5.951, 0.0], [0.0, 0.0, 56.0]], "symbols": "Li Al Ge Li Al Ge Li Al Ge Li Al Ge Li Al Ge Li Al Ge Li Al Ge Li Al Ge Li Al Ge Li Al Ge Li Al Ge Li Al Ge Li Al Ge Li Al Ge Li Al Ge Li Al Ge Li Al Ge Li Al Ge Li Al Ge Li Al Ge Li Al Ge Li Al Ge Li Al Ge Li Al Ge Li Al Ge Li Al Ge Li Al Ge Li Al Ge Li Al Ge Li Al Ge Li Al Ge Li Al Ge Li Al Ge O La Al O O O La Al O O O La Al O O O La Al O O O La Al O O O La Al O O O La Al O O O La Al O O O La Al O O O La Al O O O La Al O O O La Al O O O La Al O O O La Al O O O La Al O O O La Al O O O La Al O O O La Al O O O La Al O O O La Al O O O La Al O O O La Al O O O La Al O O O La Al O O O La Al O O O La Al O O O La Al O O O La Al O O", "substrate_atoms": 99, "positions_from_the_learned_potential_A": [[-4.21, 5.79, 7.21], [-4.21, 8.54, 7.99], [-2.1, 7.39, 7.43], [-2.1, 8.96, 9.68], [-6.31, 6.01, 9.58], [-4.21, 10.46, 9.62], [-4.21, 5.95, 11.75], [-4.21, 8.92, 11.74], [-2.1, 7.43, 11.76], [-2.1, 8.93, 13.85], [-2.1, 5.95, 13.85], [-4.21, 10.41, 13.85], [-4.21, 11.9, 15.95], [-4.21, 8.93, 15.95], [-2.1, 7.44, 15.95], [-2.1, 8.93, 18.05], [-2.1, 5.95, 18.05], [-4.21, 10.41, 18.05], [-4.21, 5.95, 20.16], [-4.21, 8.93, 20.16], [-2.1, 7.44, 20.16], [-2.1, 8.93, 22.26], [-6.31, 5.95, 22.26], [-4.21, 10.41, 22.26], [-4.2, 5.94, 24.37], [-4.19, 8.92, 24.39], [-2.11, 7.43, 24.36], [-2.13, 8.83, 26.55], [-2.15, 5.93, 26.52], [-4.18, 10.4, 26.53], [-4.96, 5.55, 29.16], [-4.19, 8.54, 28.48], [-2.11, 7.22, 28.65], [-4.21, 11.74, 7.21], [-0.0, 2.59, 7.99], [-6.31, 7.39, 7.43], [2.1, 3.01, 9.68], [2.1, 6.01, 9.58], [0.0, 4.51, 9.62], [-4.21, 11.9, 11.75], [0.0, 2.97, 11.74], [-6.31, 7.43, 11.76], [2.1, 2.98, 13.85], [-6.31, 5.95, 13.85], [0.0, 4.46, 13.85], [0.0, 5.95, 15.95], [0.0, 2.98, 15.95], [-6.31, 7.44, 15.95], [2.1, 2.98, 18.05], [-6.31, 5.95, 18.05], [0.0, 4.46, 18.05], [0.0, 0.0, 20.16], [0.0, 2.98, 20.16], [-6.31, 7.44, 20.16], [-6.31, 8.93, 22.26], [2.1, 5.95, 22.26], [0.0, 4.46, 22.26], [4.18, 5.93, 24.39], [-0.01, 2.97, 24.36], [-6.32, 7.43, 24.28], [2.13, 3.12, 26.25], [-6.34, 5.91, 26.31], [-0.01, 4.53, 26.4], [-7.74, 5.65, 28.74], [0.02, 2.69, 28.07], [-6.33, 7.52, 28.12], [-0.0, 5.79, 7.21], [-0.0, 8.54, 7.99], [2.1, 7.39, 7.43], [-2.1, 3.01, 9.68], [-2.1, 6.01, 9.58], [-4.21, 4.51, 9.62], [0.0, 5.95, 11.75], [0.0, 8.92, 11.74], [2.1, 7.43, 11.76], [-2.1, 2.98, 13.85], [2.1, 5.95, 13.85], [-4.21, 4.46, 13.85], [-4.21, 5.95, 15.95], [0.0, 8.93, 15.95], [2.1, 7.44, 15.95], [-2.1, 2.98, 18.05], [2.1, 5.95, 18.05], [-4.21, 4.46, 18.05], [0.0, 5.95, 20.16], [0.0, 8.93, 20.16], [2.1, 7.44, 20.16], [-2.1, 2.98, 22.26], [-2.1, 5.95, 22.26], [-4.21, 4.46, 22.26], [-0.0, 5.98, 24.36], [-0.02, 8.92, 24.39], [-2.1, 1.49, 24.4], [-2.18, 3.02, 26.51], [2.18, 5.99, 26.62], [-4.25, 4.46, 26.45], [0.06, 5.82, 28.59], [-0.1, 8.81, 28.44], [-2.06, 1.58, 28.76], [-2.5, 2.44, 48.79], [-0.1, 7.43, 47.77], [-1.3, 1.59, 47.68], [2.12, 5.87, 47.94], [-0.12, 0.76, 46.44], [-2.18, 2.21, 46.24], [1.98, 5.96, 44.96], [-3.3, 3.0, 45.0], [-0.14, 7.47, 44.99], [-2.26, 2.27, 43.6], [-0.15, 0.78, 43.66], [-4.34, 10.43, 42.28], [-1.18, 1.51, 42.28], [1.97, 5.97, 42.28], [-0.13, 0.76, 40.92], [-2.24, 2.25, 40.92], [1.97, 5.97, 39.56], [-7.5, 5.97, 39.56], [-4.34, 10.43, 39.56], [-2.24, 2.25, 38.19], [-0.13, 0.76, 38.2], [-4.34, 10.43, 36.84], [-1.18, 1.51, 36.84], [1.97, 5.97, 36.84], [-0.14, 0.74, 35.48], [-2.25, 2.19, 35.4], [1.96, 5.97, 34.17], [-7.47, 5.99, 34.14], [-4.36, 10.44, 34.08], [-2.26, 2.35, 32.57], [-0.08, 0.84, 32.73], [-4.27, 10.44, 31.62], [-1.19, 1.5, 31.44], [2.09, 5.87, 31.49], [-4.32, 3.72, 30.02], [-6.71, 5.41, 48.79], [-4.3, 10.41, 47.77], [-5.51, 4.56, 47.68], [-2.09, 8.84, 47.94], [-4.33, 3.73, 46.44], [-6.39, 5.19, 46.24], [-2.22, 8.94, 44.96], [-7.51, 5.98, 45.0], [-4.35, 10.44, 44.99], [-6.47, 5.24, 43.6], [-4.36, 3.75, 43.66], [-0.13, 7.46, 42.28], [-5.39, 4.48, 42.28], [-2.24, 8.95, 42.28], [-4.34, 3.74, 40.92], [-6.44, 5.23, 40.92], [-2.24, 8.95, 39.56], [-3.29, 2.99, 39.56], [-0.13, 7.46, 39.56], [-6.44, 5.23, 38.19], [-4.34, 3.74, 38.2], [-0.13, 7.46, 36.84], [-5.39, 4.48, 36.84], [-2.24, 8.95, 36.84], [-4.35, 3.7, 35.46], [-6.45, 5.2, 35.48], [-2.21, 8.96, 34.16], [-3.29, 3.03, 34.05], [-0.16, 7.48, 33.95], [-6.39, 5.27, 32.82], [-4.26, 3.89, 32.72], [-0.16, 7.45, 31.38], [-5.43, 4.47, 31.36], [-2.16, 8.87, 31.61], [-6.74, 5.22, 30.24], [-0.4, 5.41, 48.79], [-2.2, 4.46, 47.77], [0.8, 4.56, 47.68], [0.02, 2.89, 47.94], [1.98, 3.73, 46.44], [-0.07, 5.19, 46.24], [-0.12, 2.99, 44.96], [-1.19, 5.98, 45.0], [-2.25, 4.49, 44.99], [-0.16, 5.24, 43.6], [1.95, 3.75, 43.66], [-6.44, 7.46, 42.28], [0.92, 4.48, 42.28], [-0.13, 2.99, 42.28], [1.97, 3.74, 40.92], [-0.13, 5.23, 40.92], [-0.13, 2.99, 39.56], [-5.39, 8.94, 39.56], [-6.45, 7.46, 39.56], [-0.13, 5.23, 38.19], [1.97, 3.74, 38.2], [-6.44, 7.46, 36.84], [0.92, 4.48, 36.84], [-0.13, 2.99, 36.84], [1.95, 3.78, 35.43], [-0.13, 5.29, 35.51], [-0.14, 2.99, 34.18], [-5.4, 8.91, 34.13], [-6.45, 7.46, 34.22], [-0.09, 5.11, 32.9], [1.97, 3.6, 32.65], [-6.39, 7.42, 31.3], [0.83, 4.5, 31.5], [-0.05, 2.9, 31.14], [-0.19, 5.33, 30.29], [-4.61, 8.39, 48.79], [-6.41, 7.43, 47.77], [-3.4, 7.54, 47.68], [-4.19, 5.87, 47.94], [-2.23, 6.71, 46.44], [-4.28, 8.16, 46.24], [-4.33, 5.96, 44.96], [-5.4, 8.95, 45.0], [-6.46, 7.47, 44.99], [-4.37, 8.22, 43.6], [-2.25, 6.73, 43.66], [-2.24, 4.48, 42.28], [-3.29, 7.46, 42.28], [-4.34, 5.97, 42.28], [-2.24, 6.71, 40.92], [-4.34, 8.2, 40.92], [-4.34, 5.97, 39.56], [-1.18, 5.97, 39.56], [-2.24, 4.48, 39.56], [-4.34, 8.2, 38.19], [-2.24, 6.71, 38.2], [-2.24, 4.48, 36.84], [-3.29, 7.46, 36.84], [-4.34, 5.97, 36.84], [-2.25, 6.76, 35.4], [-4.35, 8.24, 35.51], [-4.33, 5.95, 34.14], [-1.2, 5.94, 34.08], [-2.22, 4.46, 34.24], [-4.31, 8.1, 32.84], [-2.22, 6.5, 32.52], [-2.26, 4.51, 31.07], [-3.34, 7.52, 31.37], [-4.36, 6.04, 31.09], [-4.46, 8.61, 30.27]], "relaxed_positions_A": [[-4.21, 5.79, 7.21], [-4.21, 8.54, 7.99], [-2.1, 7.39, 7.43], [-2.1, 8.96, 9.68], [-6.31, 6.01, 9.58], [-4.21, 10.46, 9.62], [-4.21, 5.95, 11.75], [-4.21, 8.92, 11.74], [-2.1, 7.43, 11.76], [-2.1, 8.93, 13.85], [-2.1, 5.95, 13.85], [-4.21, 10.41, 13.85], [-4.21, 11.9, 15.95], [-4.21, 8.93, 15.95], [-2.1, 7.44, 15.95], [-2.1, 8.93, 18.05], [-2.1, 5.95, 18.05], [-4.21, 10.41, 18.05], [-4.21, 5.95, 20.16], [-4.21, 8.93, 20.16], [-2.1, 7.44, 20.16], [-2.1, 8.93, 22.26], [-6.31, 5.95, 22.26], [-4.21, 10.41, 22.26], [-4.2, 5.94, 24.36], [-4.19, 8.92, 24.37], [-2.12, 7.43, 24.39], [-2.13, 8.87, 26.54], [-2.14, 5.93, 26.53], [-4.19, 10.41, 26.54], [-4.95, 5.56, 29.13], [-4.2, 8.58, 28.45], [-2.11, 7.24, 28.67], [-4.21, 11.74, 7.21], [-0.0, 2.59, 7.99], [-6.31, 7.39, 7.43], [2.1, 3.01, 9.68], [2.1, 6.01, 9.58], [0.0, 4.51, 9.62], [-4.21, 11.9, 11.75], [0.0, 2.97, 11.74], [-6.31, 7.43, 11.76], [2.1, 2.98, 13.85], [-6.31, 5.95, 13.85], [0.0, 4.46, 13.85], [0.0, 5.95, 15.95], [0.0, 2.98, 15.95], [-6.31, 7.44, 15.95], [2.1, 2.98, 18.05], [-6.31, 5.95, 18.05], [0.0, 4.46, 18.05], [0.0, 0.0, 20.16], [0.0, 2.98, 20.16], [-6.31, 7.44, 20.16], [-6.31, 8.93, 22.26], [2.1, 5.95, 22.26], [0.0, 4.46, 22.26], [4.18, 5.93, 24.37], [0.0, 2.97, 24.34], [-6.31, 7.43, 24.29], [2.13, 3.11, 26.23], [-6.35, 5.94, 26.31], [0.01, 4.56, 26.39], [-7.73, 5.64, 28.73], [0.03, 2.78, 28.08], [-6.34, 7.55, 28.16], [-0.0, 5.79, 7.21], [-0.0, 8.54, 7.99], [2.1, 7.39, 7.43], [-2.1, 3.01, 9.68], [-2.1, 6.01, 9.58], [-4.21, 4.51, 9.62], [0.0, 5.95, 11.75], [0.0, 8.92, 11.74], [2.1, 7.43, 11.76], [-2.1, 2.98, 13.85], [2.1, 5.95, 13.85], [-4.21, 4.46, 13.85], [-4.21, 5.95, 15.95], [0.0, 8.93, 15.95], [2.1, 7.44, 15.95], [-2.1, 2.98, 18.05], [2.1, 5.95, 18.05], [-4.21, 4.46, 18.05], [0.0, 5.95, 20.16], [0.0, 8.93, 20.16], [2.1, 7.44, 20.16], [-2.1, 2.98, 22.26], [-2.1, 5.95, 22.26], [-4.21, 4.46, 22.26], [-0.0, 6.0, 24.33], [-0.02, 8.93, 24.39], [-2.1, 1.5, 24.43], [-2.16, 3.04, 26.49], [2.18, 5.99, 26.6], [-4.25, 4.47, 26.49], [0.07, 5.84, 28.59], [-0.09, 8.81, 28.46], [-2.0, 1.59, 28.81], [-2.5, 2.44, 48.81], [-0.1, 7.44, 47.79], [-1.3, 1.59, 47.7], [2.12, 5.87, 47.96], [-0.13, 0.76, 46.46], [-2.18, 2.21, 46.26], [1.98, 5.97, 44.98], [-3.3, 3.0, 45.02], [-0.15, 7.47, 45.01], [-2.26, 2.27, 43.62], [-0.15, 0.78, 43.68], [-4.34, 10.44, 42.3], [-1.18, 1.51, 42.3], [1.97, 5.98, 42.3], [-0.13, 0.77, 40.94], [-2.24, 2.26, 40.94], [1.97, 5.98, 39.58], [-7.5, 5.97, 39.58], [-4.34, 10.44, 39.58], [-2.24, 2.25, 38.21], [-0.13, 0.77, 38.22], [-4.34, 10.44, 36.86], [-1.18, 1.51, 36.85], [1.97, 5.98, 36.86], [-0.15, 0.75, 35.5], [-2.25, 2.19, 35.43], [1.95, 5.97, 34.17], [-7.47, 6.0, 34.16], [-4.36, 10.45, 34.09], [-2.25, 2.36, 32.61], [-0.08, 0.85, 32.74], [-4.28, 10.45, 31.61], [-1.2, 1.51, 31.44], [2.07, 5.87, 31.54], [-4.33, 3.74, 30.03], [-6.71, 5.42, 48.81], [-4.31, 10.41, 47.79], [-5.51, 4.57, 47.7], [-2.09, 8.85, 47.96], [-4.33, 3.74, 46.46], [-6.39, 5.19, 46.26], [-2.22, 8.94, 44.98], [-7.51, 5.98, 45.02], [-4.35, 10.45, 45.01], [-6.47, 5.25, 43.62], [-4.36, 3.76, 43.68], [-0.13, 7.46, 42.3], [-5.39, 4.49, 42.3], [-2.24, 8.95, 42.3], [-4.34, 3.74, 40.94], [-6.44, 5.23, 40.94], [-2.24, 8.95, 39.58], [-3.29, 3.0, 39.58], [-0.13, 7.46, 39.58], [-6.44, 5.23, 38.21], [-4.34, 3.74, 38.22], [-0.13, 7.46, 36.86], [-5.39, 4.49, 36.85], [-2.24, 8.95, 36.86], [-4.35, 3.7, 35.49], [-6.46, 5.2, 35.51], [-2.22, 8.96, 34.16], [-3.29, 3.04, 34.07], [-0.16, 7.48, 33.98], [-6.38, 5.29, 32.84], [-4.26, 3.9, 32.74], [-0.17, 7.46, 31.37], [-5.43, 4.49, 31.37], [-2.16, 8.88, 31.64], [-6.75, 5.22, 30.26], [-0.4, 5.42, 48.81], [-2.2, 4.46, 47.79], [0.8, 4.57, 47.7], [0.02, 2.9, 47.96], [1.98, 3.74, 46.46], [-0.07, 5.19, 46.26], [-0.12, 2.99, 44.98], [-1.19, 5.98, 45.02], [-2.25, 4.5, 45.01], [-0.16, 5.25, 43.62], [1.95, 3.76, 43.68], [-6.45, 7.46, 42.3], [0.92, 4.49, 42.3], [-0.13, 3.0, 42.3], [1.97, 3.74, 40.94], [-0.13, 5.23, 40.94], [-0.13, 3.0, 39.58], [-5.39, 8.95, 39.58], [-6.45, 7.46, 39.58], [-0.13, 5.23, 38.21], [1.97, 3.74, 38.22], [-6.45, 7.46, 36.86], [0.92, 4.49, 36.85], [-0.13, 3.0, 36.86], [1.94, 3.79, 35.45], [-0.14, 5.31, 35.54], [-0.14, 2.99, 34.15], [-5.4, 8.92, 34.14], [-6.45, 7.47, 34.27], [-0.09, 5.11, 32.93], [1.96, 3.6, 32.67], [-6.4, 7.43, 31.27], [0.82, 4.52, 31.53], [-0.06, 2.92, 31.2], [-0.19, 5.33, 30.3], [-4.61, 8.39, 48.81], [-6.41, 7.44, 47.79], [-3.4, 7.54, 47.7], [-4.19, 5.87, 47.96], [-2.23, 6.71, 46.46], [-4.28, 8.17, 46.26], [-4.33, 5.97, 44.98], [-5.4, 8.96, 45.02], [-6.46, 7.47, 45.01], [-4.37, 8.22, 43.62], [-2.25, 6.73, 43.68], [-2.24, 4.49, 42.3], [-3.29, 7.46, 42.3], [-4.34, 5.98, 42.3], [-2.24, 6.72, 40.94], [-4.34, 8.21, 40.94], [-4.34, 5.98, 39.58], [-1.18, 5.97, 39.58], [-2.24, 4.49, 39.58], [-4.34, 8.21, 38.21], [-2.24, 6.72, 38.22], [-2.24, 4.49, 36.86], [-3.29, 7.46, 36.85], [-4.34, 5.98, 36.86], [-2.25, 6.77, 35.43], [-4.35, 8.26, 35.54], [-4.33, 5.96, 34.11], [-1.2, 5.95, 34.1], [-2.22, 4.47, 34.28], [-4.31, 8.11, 32.85], [-2.24, 6.5, 32.55], [-2.26, 4.52, 31.05], [-3.34, 7.53, 31.37], [-4.37, 6.04, 31.12], [-4.45, 8.62, 30.26]], "largest_force_eV_per_A": 0.034}, "notes_on_the_results": {"warnings": ["In the slab of LaAlO₃, the elements' potentials have shifted from the bulk's by amounts that differ by 0.41 eV, and their mean places its edges.", "LaAlO₃'s bare levels, and so the dipole, are those of its partly filled plane, and may be far from a real surface's. So may the line-up, where the crystals hardly bond.", "The joined cell has rearranged, moving an atom of O in LaAlO₃ by 2.6 Å, and another search could end elsewhere."]}, "run_times": ["structure search with the learned potential PET-MAD and D3 (239 atoms): 778 s on 16 vCPUs (AMD EPYC).", "r²SCAN+rVV10 potentials and edges of a bulk crystal in our DFT code, 2 runs (3 to 5 atoms): 4 to 5 s each on 16 vCPUs (AMD EPYC).", "HSE06 band edges of a bulk crystal in our DFT code, 2 runs (3 to 5 atoms): 5 s each on 16 vCPUs (AMD EPYC).", "r²SCAN+rVV10 relaxation of a slab in our DFT code, 3 runs (99 to 239 atoms): 61 to 708 s each on 16 vCPUs (AMD EPYC, Intel Xeon).", "r²SCAN+rVV10 single point of a slab in our DFT code, 3 runs (99 to 239 atoms): 57 to 280 s each on 16 vCPUs (AMD EPYC, Intel Xeon)."]}